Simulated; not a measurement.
{"material": "Pnma Sb₂S₃(100) on P-42₁m BaTe₃(001)", "family": "junctions of semiconductors and insulators", "design": {"substrate": "BaTe3", "film": "Sb2S3", "fit": 1}, "method": "One abrupt interface between two stoichiometric slabs in vacuum, at 0 K, with the film strained to the substrate. Indices are on the axes of each space group's standard setting. Each crystal was relaxed beforehand in r²SCAN+rVV10 in VASP. The learned potential PET-MAD ranked its faces and endings, and with D3 chose the arrangement, and but for magnetic metals and some other magnets set the film's thinning and inner displacements and each slab's far face, which DFT holds as they are. r²SCAN+rVV10 in our DFT code (PAW, 480 eV, dipole correction) relaxed up to 6 Å on each side of the interface, and the same atoms of each slab alone, for up to three pairs of endings. The values are those of the pair with the highest work of separation less the cost of its two cuts, which is the potential's less what the bare slabs gain in DFT. Band edges are those of the unstrained bulk crystals in HSE06, plus any spin–orbit shift from r²SCAN in VASP, lined up by the atoms' potentials in each slab's middle, and followed to the interface along any field there.", "check_against_measurements": {"summary": "The valence offsets were compared with published measurements on 103 pairs, whatever face was measured, and the conduction offsets on 40, many of them derived from measured gaps. They were 0.91 and 0.93 eV off (root mean square). Half of the valence offsets were within 0.38 eV, but 19 missed by over 1 eV, and the worst by 3.9 eV. Sorted afterwards, those with a face that is said to be made neutral by a partly filled plane, or with a warning of a field, did no better than predicting no change, and those with a gap of over 6 eV were about 1.2 eV off. The work and the dipole are unchecked. About a fifth of the library was added after this comparison: most of its magnets, ordered alloys and semimetals, every crystal of over 24 atoms, and those with Pr, Nd or a noble gas.", "properties": {"valence offset": {"bar": "missed, with a mean error in a change of 0.92 eV, against a bar of 0.35 and 1.76 for predicting no change", "least_change_taken_as_resolved": "0.95 eV"}, "conduction offset": {"bar": "missed, with a mean error in a change of 0.70 eV, against a bar of 0.35 and 1.42 for predicting no change", "least_change_taken_as_resolved": "0.95 eV"}}}, "warnings": ["Nothing tests how far the two crystals would react in time, or whether this interface could be grown. Other faces, endings or oxygen contents can give very different values."], "caution": "Some of these results are doubtful; see the notes after them.", "substrate": {"formula": "BaTe3", "space_group": "P-42_1m", "lattice_lengths_A": [7.971, 7.971, 4.426], "face": "(001)", "cells_in_the_ending": 1, "outer_planes_before_relaxing": "Te₂, Te at 1.7 Å, Ba₂ at 2.2 Å, Te at 2.7 Å (the cut goes through a plane of Te₄, and leaves it partly filled, with Te₂)", "on_the_relaxed_bare_face": "each element's outermost atom lies at a depth of 0.0 Å for Te and 2.0 Å for Ba", "hse06_gap_eV": 1.38, "r2scan_rvv10_gap_without_spin_orbit_coupling_eV": 1.07, "spin_orbit_coupling_included": true, "bare_ionisation_energy_eV": 6.11, "bare_electron_affinity_eV": 4.73}, "film": {"formula": "Sb2S3", "space_group": "Pnma", "lattice_lengths_A": [11.443, 3.839, 11.22], "face": "(100)", "cells_in_the_ending": 1, "outer_planes_before_relaxing": "S, SbS at 0.8 Å, SbS at 1.9 Å, SbS at 2.8 Å", "on_the_relaxed_bare_face": "each element's outermost atom lies at a depth of 0.0 Å for S and 0.7 Å for Sb", "note": "The lattice lengths are the unstrained crystal's, and the bare levels the strained film's.", "hse06_gap_eV": 1.78, "r2scan_rvv10_gap_without_spin_orbit_coupling_eV": 1.47, "spin_orbit_coupling_included": true, "bare_ionisation_energy_eV": 5.77, "bare_electron_affinity_eV": 3.98}, "fit": "3 cells of Sb₂S₃(100) on 2 of BaTe₃(001), with [001] along [110], in 127.1 Å² and 200 atoms; the film is strained by +0.5% and −2.1% in the plane and +0.9% along its normal", "values": {"valence_offset_eV": 0.21, "conduction_offset_eV": 0.61, "work_of_separation_J_per_m2": 0.22, "shortest_distance_across_A": 3.15, "interface_dipole_eV": -0.14, "alignment": "staggered (type II), with the lower conduction edge in BaTe₃ and the higher valence edge in Sb₂S₃"}, "standard_errors": {}, "definitions": {"valence_offset_eV": "The film's valence edge less the substrate's.", "conduction_offset_eV": "The film's conduction edge less the substrate's.", "work_of_separation_J_per_m2": "The energy to part the interface into two relaxed slabs, with the film still strained.", "shortest_distance_across_A": "The shortest distance between an atom of the substrate and one of the film.", "interface_dipole_eV": "How far joining raises the film's levels against the substrate's, from where a common vacuum level puts them."}, "search": ["the learned potential PET-MAD, with D3's dispersion, relaxed 32 placings, and has a work of separation of 0.24 J/m² for this one", "BaTe₃ ends, before relaxing and in one cell of its face, in Te₂, Te at 1.7 Å, Ba₂ at 2.2 Å, Te at 2.7 Å (the cut goes through a plane of Te₄, and leaves it partly filled, with Te₂)", "Sb₂S₃ ends, before relaxing and in one cell of its face, in S, SbS at 0.8 Å, SbS at 1.9 Å, SbS at 2.8 Å"], "other_endings": [], "bonding": "shortest distance across 3.15 Å (S–Te, the film's atom first); contacts within 1.17 times their covalent radii and 0.7 Å of both atoms' shortest: Sb–Te 0.8 per nm² at 3.18 Å, S–Ba 1.6 per nm² at 3.47–3.59 Å", "structure": {"cell_A": [[7.971, 7.971, 0.0], [-7.971, 7.971, 0.0], [0.0, 0.0, 60.48]], "symbols": "Te Te Te Ba Ba Te Te Te Te Te Te Ba Ba Te Te Te Te Te Te Ba Ba Te Te Te Te Te Te Ba Ba Te Te Te Te Te Te Ba Ba Te Te Te Te Te Te Ba Ba Te Te Te Te Te Te Ba Ba Te Te Te Te Te Te Ba Ba Te Te Te Te Te Te Ba Ba Te Te Te Te Te Te Ba Ba Te Te Te S Sb S S Sb Sb S S Sb S S Sb S S Sb Sb S S Sb S S Sb S S Sb Sb S S Sb S S Sb S S Sb Sb S S Sb S S Sb S S Sb Sb S S Sb S S Sb S S Sb Sb S S Sb S S Sb S S Sb Sb S S Sb S S Sb S S Sb Sb S S Sb S S Sb S S Sb Sb S S Sb S S Sb S S Sb Sb S S Sb S S Sb S S Sb Sb S S Sb S S Sb S S Sb Sb S S Sb S", "substrate_atoms": 80, "positions_from_the_learned_potential_A": [[1.58, 5.58, 7.26], [-1.6, 10.37, 7.26], [-0.01, 3.99, 8.91], [-0.0, 0.02, 9.34], [3.98, 4.0, 9.34], [-3.98, 7.98, 10.11], [-5.66, 9.65, 11.61], [5.65, 6.31, 11.61], [1.64, 5.63, 11.65], [-1.65, 10.32, 11.65], [-0.0, 3.99, 13.27], [0.0, 0.0, 13.81], [3.99, 3.99, 13.81], [-3.99, 7.97, 14.35], [-5.59, 9.57, 16.01], [5.59, 6.37, 16.01], [1.6, 5.59, 16.04], [-1.6, 10.36, 16.04], [-0.0, 3.99, 17.7], [0.0, 0.0, 18.24], [3.99, 3.99, 18.24], [-3.99, 7.97, 18.77], [-5.59, 9.57, 20.43], [5.59, 6.37, 20.43], [1.6, 5.59, 20.47], [-1.6, 10.36, 20.47], [-0.0, 3.99, 22.13], [0.0, 0.0, 22.66], [3.99, 3.99, 22.66], [-3.99, 7.97, 23.2], [-5.57, 9.7, 24.79], [5.57, 6.27, 24.82], [1.47, 5.68, 25.37], [-1.63, 10.36, 25.5], [-0.22, 3.83, 26.52], [-7.94, 7.98, 26.87], [3.76, 3.95, 27.57], [-4.3, 7.86, 27.6], [-5.96, 9.38, 29.24], [5.84, 6.42, 29.02], [1.58, 13.55, 7.26], [-1.6, 2.4, 7.26], [-0.01, 11.96, 8.91], [-0.0, 7.99, 9.34], [-4.0, 4.0, 9.34], [3.99, 7.98, 10.11], [2.31, 9.65, 11.61], [-2.32, 6.31, 11.61], [1.64, 13.6, 11.65], [-1.65, 2.35, 11.65], [-0.0, 11.96, 13.27], [-0.0, 7.97, 13.81], [3.99, 11.96, 13.81], [3.99, 7.97, 14.35], [2.38, 9.57, 16.01], [-2.38, 6.37, 16.01], [1.6, 13.56, 16.04], [-1.6, 2.38, 16.04], [-0.0, 11.96, 17.7], [-0.0, 7.97, 18.24], [3.99, 11.96, 18.24], [3.99, 7.97, 18.77], [2.38, 9.57, 20.43], [-2.38, 6.37, 20.43], [1.6, 13.56, 20.47], [-1.6, 2.38, 20.47], [-0.0, 11.96, 22.13], [-0.0, 7.97, 22.66], [3.99, 11.96, 22.66], [3.99, 7.97, 23.2], [2.3, 9.48, 24.88], [-2.33, 6.4, 24.85], [1.71, 13.64, 24.7], [-1.73, 2.28, 24.73], [0.23, 12.16, 26.54], [-0.51, 7.76, 27.78], [3.94, 11.89, 26.91], [4.07, 7.87, 27.37], [2.39, 9.54, 28.93], [-3.07, 6.09, 29.37], [-6.08, 6.3, 53.22], [-3.57, 6.15, 52.52], [1.16, 10.89, 52.49], [-3.57, 8.81, 51.36], [0.64, 13.03, 51.3], [-0.7, 9.02, 50.49], [-4.21, 5.53, 50.25], [-1.04, 11.34, 49.46], [-4.31, 8.07, 49.13], [-1.71, 8.02, 48.43], [0.91, 13.3, 47.45], [0.99, 10.73, 46.78], [-3.76, 5.97, 46.53], [-1.6, 10.79, 45.64], [-5.99, 6.4, 45.42], [-1.89, 7.85, 44.73], [1.69, 11.43, 44.51], [-4.13, 8.27, 43.62], [-0.89, 11.48, 43.38], [-0.82, 8.93, 42.7], [-6.14, 6.26, 41.66], [-3.55, 6.17, 41.0], [1.18, 10.94, 40.75], [-3.62, 8.77, 39.86], [0.76, 13.16, 39.64], [-0.68, 9.05, 38.95], [-4.26, 5.48, 38.74], [-1.1, 11.29, 37.85], [-4.33, 8.08, 37.6], [-1.75, 7.98, 36.92], [0.93, 13.32, 35.87], [0.98, 10.7, 35.2], [-3.72, 6.02, 34.9], [-1.63, 10.73, 34.0], [-5.98, 6.39, 33.86], [-1.99, 7.7, 33.12], [1.67, 11.42, 32.94], [-4.11, 8.25, 31.93], [-0.92, 11.46, 31.8], [-0.76, 8.87, 31.09], [-3.42, 3.65, 53.22], [-0.91, 3.5, 52.52], [3.82, 8.24, 52.49], [-0.91, 6.16, 51.36], [3.3, 10.37, 51.3], [1.96, 6.37, 50.49], [-1.55, 2.87, 50.25], [1.61, 8.69, 49.46], [-1.65, 5.42, 49.13], [0.95, 5.36, 48.43], [3.57, 10.64, 47.45], [3.64, 8.07, 46.78], [-1.1, 3.31, 46.53], [1.05, 8.13, 45.64], [-3.33, 3.74, 45.42], [0.76, 5.2, 44.73], [4.34, 8.77, 44.51], [-1.47, 5.62, 43.62], [1.77, 8.82, 43.38], [1.84, 6.27, 42.7], [-3.48, 3.6, 41.66], [-0.89, 3.51, 41.0], [3.84, 8.28, 40.75], [-0.97, 6.12, 39.86], [3.41, 10.51, 39.64], [1.98, 6.39, 38.95], [-1.6, 2.82, 38.74], [1.56, 8.63, 37.85], [-1.68, 5.42, 37.6], [0.9, 5.32, 36.92], [3.51, 10.66, 35.91], [3.55, 7.97, 35.22], [-1.12, 3.29, 34.96], [1.05, 8.09, 34.23], [-3.39, 3.66, 33.88], [0.71, 5.09, 33.07], [4.39, 8.8, 33.03], [-1.51, 5.49, 32.0], [1.74, 8.78, 31.89], [1.81, 6.26, 31.09], [-0.77, 0.99, 53.22], [-6.22, 8.81, 52.52], [-1.5, 13.55, 52.49], [1.74, 3.5, 51.36], [5.96, 7.72, 51.3], [-3.36, 11.68, 50.49], [-6.86, 8.18, 50.25], [4.27, 6.03, 49.46], [1.01, 2.76, 49.13], [-4.37, 10.68, 48.43], [6.22, 7.98, 47.45], [-1.67, 13.38, 46.78], [-6.41, 8.63, 46.53], [3.71, 5.47, 45.64], [-0.68, 1.08, 45.42], [-4.55, 10.51, 44.73], [-0.97, 14.09, 44.51], [1.18, 2.96, 43.62], [4.42, 6.17, 43.38], [-3.48, 11.58, 42.7], [-0.82, 0.95, 41.66], [-6.2, 8.82, 41.0], [-1.47, 13.6, 40.75], [1.69, 3.46, 39.86], [6.07, 7.85, 39.64], [-3.34, 11.7, 38.95], [-6.91, 8.14, 38.74], [4.22, 5.97, 37.85], [0.98, 2.76, 37.6], [-4.41, 10.64, 36.92], [6.26, 7.91, 35.9], [-1.69, 13.36, 35.22], [-6.35, 8.67, 34.9], [3.69, 5.48, 34.2], [-0.72, 1.04, 33.89], [-4.67, 10.39, 33.1], [-1.0, 14.02, 32.92], [1.12, 2.9, 31.92], [4.42, 6.17, 31.89], [-3.48, 11.63, 31.11]], "relaxed_positions_A": [[1.58, 5.58, 7.26], [-1.6, 10.37, 7.26], [-0.01, 3.99, 8.91], [-0.0, 0.02, 9.34], [3.98, 4.0, 9.34], [-3.98, 7.98, 10.11], [-5.66, 9.65, 11.61], [5.65, 6.31, 11.61], [1.64, 5.63, 11.65], [-1.65, 10.32, 11.65], [0.0, 3.99, 13.27], [0.0, 0.0, 13.81], [3.99, 3.99, 13.81], [-3.99, 7.97, 14.35], [-5.59, 9.57, 16.01], [5.59, 6.37, 16.01], [1.6, 5.59, 16.04], [-1.6, 10.36, 16.04], [0.0, 3.99, 17.7], [0.0, 0.0, 18.24], [3.99, 3.99, 18.24], [-3.99, 7.97, 18.77], [-5.59, 9.57, 20.43], [5.59, 6.37, 20.43], [1.6, 5.59, 20.47], [-1.6, 10.36, 20.47], [0.0, 3.99, 22.13], [0.0, 0.0, 22.66], [3.99, 3.99, 22.66], [-3.99, 7.97, 23.2], [-5.57, 9.67, 24.78], [5.56, 6.3, 24.82], [1.53, 5.64, 25.3], [-1.59, 10.33, 25.4], [-0.19, 3.85, 26.54], [-7.92, 7.99, 26.9], [3.87, 3.94, 27.57], [-4.28, 7.9, 27.57], [-5.93, 9.45, 29.2], [5.88, 6.46, 29.06], [1.58, 13.55, 7.26], [-1.6, 2.4, 7.26], [-0.01, 11.96, 8.91], [-0.0, 7.99, 9.34], [-4.0, 4.0, 9.34], [3.99, 7.98, 10.11], [2.31, 9.65, 11.61], [-2.32, 6.31, 11.61], [1.64, 13.6, 11.65], [-1.65, 2.35, 11.65], [0.0, 11.96, 13.27], [0.0, 7.97, 13.81], [3.99, 11.96, 13.81], [3.99, 7.97, 14.35], [2.38, 9.57, 16.01], [-2.38, 6.37, 16.01], [1.6, 13.56, 16.04], [-1.6, 2.38, 16.04], [0.0, 11.96, 17.7], [0.0, 7.97, 18.24], [3.99, 11.96, 18.24], [3.99, 7.97, 18.77], [2.38, 9.57, 20.43], [-2.38, 6.37, 20.43], [1.6, 13.56, 20.47], [-1.6, 2.38, 20.47], [0.0, 11.96, 22.13], [0.0, 7.97, 22.66], [3.99, 11.96, 22.66], [3.99, 7.97, 23.2], [2.33, 9.48, 24.87], [-2.36, 6.4, 24.85], [1.67, 13.61, 24.73], [-1.7, 2.32, 24.78], [0.19, 12.13, 26.54], [-0.43, 7.77, 27.8], [3.94, 11.93, 26.93], [4.08, 7.88, 27.44], [2.45, 9.57, 28.97], [-3.04, 6.14, 29.33], [-6.07, 6.31, 53.25], [-3.56, 6.16, 52.55], [1.17, 10.9, 52.52], [-3.56, 8.82, 51.38], [0.65, 13.04, 51.32], [-0.69, 9.03, 50.51], [-4.2, 5.53, 50.27], [-1.04, 11.35, 49.49], [-4.3, 8.08, 49.15], [-1.7, 8.02, 48.46], [0.92, 13.3, 47.47], [1.0, 10.73, 46.8], [-3.75, 5.97, 46.55], [-1.59, 10.79, 45.67], [-5.98, 6.4, 45.44], [-1.89, 7.86, 44.75], [1.7, 11.43, 44.54], [-4.12, 8.28, 43.65], [-0.88, 11.48, 43.4], [-0.81, 8.93, 42.73], [-6.13, 6.26, 41.69], [-3.54, 6.17, 41.03], [1.19, 10.94, 40.78], [-3.62, 8.78, 39.88], [0.76, 13.17, 39.66], [-0.67, 9.05, 38.98], [-4.25, 5.48, 38.76], [-1.09, 11.29, 37.87], [-4.33, 8.08, 37.62], [-1.74, 7.98, 36.95], [0.91, 13.32, 35.88], [0.97, 10.7, 35.24], [-3.72, 6.02, 34.95], [-1.62, 10.75, 34.02], [-5.98, 6.4, 33.89], [-2.0, 7.7, 33.09], [1.66, 11.42, 32.97], [-4.15, 8.22, 31.95], [-0.9, 11.48, 31.82], [-0.79, 8.87, 31.07], [-3.42, 3.65, 53.25], [-0.9, 3.5, 52.55], [3.83, 8.24, 52.52], [-0.91, 6.16, 51.38], [3.31, 10.38, 51.32], [1.96, 6.37, 50.51], [-1.54, 2.87, 50.27], [1.62, 8.69, 49.49], [-1.64, 5.42, 49.15], [0.95, 5.36, 48.46], [3.57, 10.64, 47.47], [3.65, 8.07, 46.8], [-1.09, 3.32, 46.55], [1.06, 8.13, 45.67], [-3.33, 3.74, 45.44], [0.77, 5.2, 44.75], [4.35, 8.77, 44.54], [-1.47, 5.62, 43.65], [1.77, 8.83, 43.4], [1.84, 6.27, 42.73], [-3.47, 3.61, 41.69], [-0.88, 3.51, 41.03], [3.85, 8.29, 40.78], [-0.96, 6.12, 39.88], [3.42, 10.51, 39.66], [1.99, 6.39, 38.98], [-1.59, 2.82, 38.76], [1.57, 8.63, 37.87], [-1.67, 5.42, 37.62], [0.91, 5.33, 36.95], [3.52, 10.66, 35.94], [3.55, 7.98, 35.25], [-1.1, 3.3, 34.99], [1.03, 8.07, 34.28], [-3.37, 3.68, 33.92], [0.68, 5.06, 33.1], [4.36, 8.79, 33.05], [-1.53, 5.46, 32.01], [1.71, 8.73, 31.95], [1.77, 6.23, 31.09], [-0.76, 0.99, 53.25], [-6.22, 8.81, 52.55], [-1.49, 13.55, 52.52], [1.75, 3.5, 51.38], [5.96, 7.72, 51.32], [-3.35, 11.68, 50.51], [-6.86, 8.19, 50.27], [4.28, 6.03, 49.49], [1.01, 2.76, 49.15], [-4.36, 10.68, 48.46], [6.23, 7.99, 47.47], [-1.66, 13.39, 46.8], [-6.41, 8.63, 46.55], [3.72, 5.48, 45.67], [-0.67, 1.08, 45.44], [-4.54, 10.51, 44.75], [-0.96, 14.09, 44.54], [1.19, 2.96, 43.65], [4.43, 6.17, 43.4], [-3.47, 11.59, 42.73], [-0.81, 0.95, 41.69], [-6.2, 8.83, 41.03], [-1.46, 13.6, 40.78], [1.7, 3.46, 39.88], [6.08, 7.85, 39.66], [-3.33, 11.71, 38.98], [-6.91, 8.14, 38.76], [4.22, 5.98, 37.87], [0.99, 2.77, 37.62], [-4.4, 10.64, 36.95], [6.25, 7.92, 35.92], [-1.71, 13.36, 35.24], [-6.36, 8.68, 34.95], [3.67, 5.46, 34.23], [-0.71, 1.05, 33.92], [-4.66, 10.39, 33.08], [-1.01, 14.02, 32.94], [1.09, 2.88, 31.95], [4.38, 6.15, 31.92], [-3.48, 11.61, 31.1]], "largest_force_eV_per_A": 0.027}, "notes_on_the_results": {"warnings": ["BaTe₃'s bare levels, and so the dipole, are those of its partly filled plane, and may be far from a real surface's. So may the line-up, where the crystals hardly bond."]}, "run_times": ["structure search with the learned potential PET-MAD and D3 (200 atoms): 352 s on 16 vCPUs (AMD EPYC).", "r²SCAN+rVV10 potentials and edges of a bulk crystal in our DFT code, 2 runs (8 to 20 atoms): 6 s each on 16 vCPUs (AMD EPYC).", "HSE06 band edges of a bulk crystal in our DFT code, 2 runs (8 to 20 atoms): 18 to 32 s each on 16 vCPUs (AMD EPYC, Intel Xeon).", "r²SCAN+rVV10 relaxation of a slab in our DFT code, 3 runs (80 to 200 atoms): 145 to 978 s each on 16 vCPUs (AMD EPYC, Intel Xeon).", "r²SCAN+rVV10 single point of a slab in our DFT code, 3 runs (80 to 200 atoms): 38 to 327 s each on 16 vCPUs (AMD EPYC, Intel Xeon)."]}